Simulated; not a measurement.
{"formula": "Ga2Mo3O12", "space_group": "Pbcn", "property": "band gap", "method": {"name": "HSE06, without phonons or spin–orbit coupling, but for the values that name the coupling", "program": "dft"}, "notes": ["HSE06's band edges were sought on its k-mesh, at points where the ground state's bands lie at or near their edges, and where its own levels pointed to a narrower gap. So a place that symmetry doesn't fix is usually taken from those bands, and is only rough.", "Coordinates of k are in the reciprocal axes of the conventional cell."], "structure": {"cell": {"a": 12.714, "b": 9.2, "c": 9.273}, "sites": [["Ga", "8d", 0.1199, 0.2505, 0.0369], ["Mo", "4c", 0, 0.5231, 0.25], ["Mo", "8d", 0.1457, 0.0992, 0.3781], ["O", "8d", 0.0227, 0.1757, 0.4188], ["O", "8d", 0.0585, 0.3688, 0.884], ["O", "8d", 0.0976, 0.411, 0.1732], ["O", "8d", 0.1403, 0.0907, 0.903], ["O", "8d", 0.1755, 0.133, 0.1953], ["O", "8d", 0.2415, 0.1758, 0.4921]], "relaxed_in": "r²SCAN", "starting_structure": "a guess, made by putting other elements into another crystal's structure, and relaxing or resizing it with learned potentials"}, "values": {"band_gap_eV": 5.28, "gap_type": "indirect", "valence_top_at": "Γ", "conduction_bottom_at": "zone-boundary point k = (0, 0.5, 0)", "least_direct_gap_eV": 5.35, "least_direct_gap_at": "near k = (0, 0.25, 0)", "band_gap_with_spin_orbit_eV": 5.28}, "ground_state": {"method": "r²SCAN", "program": "dft", "energy_above_hull_meV_per_atom": 0, "band_gap_eV": 4.21, "magnetic_order": "none"}, "notes_on_the_results": {"notes": ["Spin–orbit coupling doesn't change the gap in r²SCAN on this structure, and so is taken not to change HSE06's."], "on_the_method": {"known_error": "In our tests on 35 oxides of early transition metals to which it gave over 4 eV, HSE06's gap was always wider than the measured one, mostly an edge of absorption, by 1.0 eV on average."}}, "run_times": {"this_property": ["HSE06 single point with band energies (68 atoms, 4 k-points, bands at 5 k-points): 50 s on 32 vCPUs (AMD EPYC).", "r²SCAN+SOC single point with band energies (68 atoms, 8 k-points, with a search for the band edges over many further k-points): 91 s on 16 vCPUs (AMD EPYC).", "Together these used 51 vCPU-minutes.", "Of these, the runs added for a study of the band edges with spin–orbit coupling (methods run: r²SCAN+SOC) used 24 vCPU-minutes.", "A calculation may also rest on runs that weren't added for it."]}}